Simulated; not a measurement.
{"material": "Fdd2 Ag₂O₃(010) on I4₁/a BaWO₄(101)", "family": "junctions of semiconductors and insulators", "design": {"substrate": "BaWO4", "film": "Ag2O3", "fit": 1}, "method": "One abrupt interface between two stoichiometric slabs in vacuum, at 0 K, with the film strained to the substrate. Indices are on the axes of each space group's standard setting. Each crystal was relaxed beforehand in r²SCAN+rVV10 in VASP. The learned potential PET-MAD ranked its faces and endings, and with D3 chose the arrangement, and but for magnetic metals and some other magnets set the film's thinning and inner displacements and each slab's far face, which DFT holds as they are. r²SCAN+rVV10 in our DFT code (PAW, 480 eV, dipole correction) relaxed up to 6 Å on each side of the interface, and the same atoms of each slab alone, for up to three pairs of endings. The values are those of the pair with the highest work of separation less the cost of its two cuts, which is the potential's less what the bare slabs gain in DFT. Band edges are those of the unstrained bulk crystals in HSE06, plus any spin–orbit shift from r²SCAN in VASP, lined up by the atoms' potentials in each slab's middle, and followed to the interface along any field there.", "check_against_measurements": {"summary": "The valence offsets were compared with published measurements on 103 pairs, whatever face was measured, and the conduction offsets on 40, many of them derived from measured gaps. They were 0.91 and 0.93 eV off (root mean square). Half of the valence offsets were within 0.38 eV, but 19 missed by over 1 eV, and the worst by 3.9 eV. Sorted afterwards, those with a face that is said to be made neutral by a partly filled plane, or with a warning of a field, did no better than predicting no change, and those with a gap of over 6 eV were about 1.2 eV off. The work and the dipole are unchecked. About a fifth of the library was added after this comparison: most of its magnets, ordered alloys and semimetals, every crystal of over 24 atoms, and those with Pr, Nd or a noble gas.", "properties": {"valence offset": {"bar": "missed, with a mean error in a change of 0.92 eV, against a bar of 0.35 and 1.76 for predicting no change", "least_change_taken_as_resolved": "0.95 eV"}, "conduction offset": {"bar": "missed, with a mean error in a change of 0.70 eV, against a bar of 0.35 and 1.42 for predicting no change", "least_change_taken_as_resolved": "0.95 eV"}}}, "known_limit": "Our DFT code often warns that a k-mesh, which is shifted off Γ, lacks the crystal's symmetry. For 107 bulk crystals with that warning, the HSE06 gaps were within 0.1 eV of VASP's. Its effect on the slabs is untested.", "warnings": ["Nothing tests how far the two crystals would react in time, or whether this interface could be grown. Other faces, endings or oxygen contents can give very different values."], "substrate": {"formula": "BaWO4", "space_group": "I4_1/a", "lattice_lengths_A": [5.609, 5.609, 12.56], "face": "(101)", "cells_in_the_ending": 1, "outer_planes_before_relaxing": "BaO, O at 0.5 Å, O at 1.0 Å, WO at 1.4 Å", "on_the_relaxed_bare_face": "each element's outermost atom lies at a depth of 0.0 Å for O, 0.1 Å for Ba and 1.1 Å for W", "hse06_gap_eV": 6.22, "r2scan_rvv10_gap_without_spin_orbit_coupling_eV": 5.19, "spin_orbit_coupling_included": true, "bare_ionisation_energy_eV": 6.63, "bare_electron_affinity_eV": 0.41}, "film": {"formula": "Ag2O3", "space_group": "Fdd2", "lattice_lengths_A": [10.478, 12.9, 3.621], "face": "(010)", "cells_in_the_ending": 1, "outer_planes_before_relaxing": "O, Ag at 0.5 Å, O at 1.1 Å, Ag at 1.7 Å", "on_the_relaxed_bare_face": "each element's outermost atom lies at a depth of 0.0 Å for O and 0.5 Å for Ag", "note": "The lattice lengths are the unstrained crystal's, and the bare levels the strained film's.", "hse06_gap_eV": 1.7, "r2scan_rvv10_gap_without_spin_orbit_coupling_eV": 0.71, "spin_orbit_coupling_included": true, "bare_ionisation_energy_eV": 7.57, "bare_electron_affinity_eV": 5.87}, "fit": "2 cells of Ag₂O₃(010) on 1 of BaWO₄(101), with [101] along [010], in 38.6 Å² and 118 atoms; the film is strained by +3.9% and −2.1% in the plane and −0.8% along its normal", "values": {"valence_offset_eV": 1.34, "conduction_offset_eV": -3.18, "work_of_separation_J_per_m2": 1.25, "shortest_distance_across_A": 2.13, "interface_dipole_eV": 2.28, "alignment": "straddling (type I), with the lower conduction edge in Ag₂O₃ and the higher valence edge in Ag₂O₃"}, "standard_errors": {}, "definitions": {"valence_offset_eV": "The film's valence edge less the substrate's.", "conduction_offset_eV": "The film's conduction edge less the substrate's.", "work_of_separation_J_per_m2": "The energy to part the interface into two relaxed slabs, with the film still strained.", "shortest_distance_across_A": "The shortest distance between an atom of the substrate and one of the film.", "interface_dipole_eV": "How far joining raises the film's levels against the substrate's, from where a common vacuum level puts them."}, "search": ["the learned potential PET-MAD, with D3's dispersion, relaxed 32 placings, and has a work of separation of 1.34 J/m² for this one", "BaWO₄ ends, before relaxing and in one cell of its face, in BaO, O at 0.5 Å, O at 1.0 Å, WO at 1.4 Å", "Ag₂O₃ ends, before relaxing and in one cell of its face, in O, Ag at 0.5 Å, O at 1.1 Å, Ag at 1.7 Å"], "other_endings": [], "bonding": "shortest distance across 2.13 Å (Ag–O, the film's atom first); contacts within 1.17 times their covalent radii and 0.7 Å of both atoms' shortest: Ag–O 5.2 per nm² at 2.13–2.17 Å, O–Ba 7.8 per nm² at 2.66–3.24 Å", "structure": {"cell_A": [[5.609, 0.0, 0.0], [2.805, 6.878, 0.0], [0.0, 0.0, 56.0]], "symbols": "Ba O O O W O O W O O O Ba Ba O O O W O O W O O O Ba Ba O O O W O O W O O O Ba Ba O O O W O O W O O O Ba O Ag O Ag O O Ag O Ag O O Ag O Ag O O Ag O Ag O O Ag O Ag O O Ag O Ag O O Ag O Ag O O Ag O Ag O O Ag O Ag O O Ag O Ag O O Ag O Ag O O Ag O Ag O O Ag O Ag O O Ag O Ag O", "substrate_atoms": 48, "positions_from_the_learned_potential_A": [[2.88, 1.78, 7.08], [7.35, 6.6, 6.96], [3.43, 4.28, 7.3], [6.27, 3.11, 7.86], [2.85, 5.77, 8.07], [4.25, 6.87, 8.33], [4.27, 1.68, 9.27], [5.61, 2.86, 9.47], [7.68, 5.41, 9.65], [4.91, 4.32, 10.23], [1.31, 2.25, 10.52], [5.61, 6.86, 10.74], [2.8, 4.03, 12.03], [4.31, 1.78, 12.24], [3.52, 6.6, 12.53], [6.33, 5.56, 13.0], [5.61, 1.16, 13.31], [1.3, 2.37, 13.55], [4.31, 3.97, 14.34], [5.61, 5.17, 14.59], [4.89, 0.78, 14.9], [4.89, 6.61, 15.36], [6.9, 4.55, 15.65], [2.8, 2.3, 15.87], [2.8, 6.31, 17.15], [4.31, 4.07, 17.37], [6.33, 2.01, 17.65], [3.52, 0.96, 18.12], [5.61, 3.45, 18.43], [6.9, 4.65, 18.68], [4.31, 6.25, 19.46], [2.8, 0.58, 19.71], [4.89, 3.06, 20.02], [2.09, 2.02, 20.48], [6.9, 6.84, 20.77], [2.8, 4.59, 20.99], [5.56, 1.74, 22.29], [4.37, 6.46, 22.36], [6.3, 4.3, 22.66], [3.49, 3.14, 23.76], [5.64, 5.78, 23.43], [4.19, 0.02, 23.8], [1.21, 1.82, 24.69], [2.61, 2.76, 25.23], [4.87, 5.41, 24.95], [2.02, 4.24, 26.08], [3.56, 1.69, 26.35], [2.91, 6.73, 26.18], [5.37, 5.48, 49.04], [4.69, 3.71, 48.55], [2.48, 5.4, 48.19], [6.35, 6.12, 47.45], [5.97, 3.54, 46.91], [4.59, 0.03, 45.85], [5.01, 2.63, 45.4], [5.33, 5.31, 44.81], [2.03, 3.5, 44.19], [4.17, 1.89, 43.72], [6.28, 3.61, 42.68], [5.5, 1.79, 42.19], [4.61, 0.15, 41.58], [7.09, 4.33, 40.99], [5.28, 5.19, 40.56], [2.47, 5.18, 39.43], [4.29, 4.33, 39.0], [6.01, 3.59, 38.42], [6.9, 5.23, 37.8], [3.47, 3.61, 37.32], [5.58, 5.33, 36.28], [4.8, 3.51, 35.8], [2.51, 5.31, 35.18], [6.39, 6.05, 34.59], [5.98, 3.47, 34.16], [4.58, 0.03, 33.03], [5.0, 2.61, 32.59], [5.32, 5.31, 32.02], [2.0, 3.51, 31.38], [4.18, 1.88, 30.9], [6.21, 3.65, 29.91], [5.51, 1.8, 29.38], [4.63, 0.17, 28.65], [6.92, 4.29, 28.14], [5.17, 5.19, 27.73], [1.16, 2.04, 49.04], [0.48, 0.27, 48.55], [3.88, 1.96, 48.19], [2.15, 2.69, 47.45], [1.77, 0.1, 46.91], [3.19, 3.47, 45.85], [3.61, 6.07, 45.4], [1.12, 1.88, 44.81], [3.43, 0.06, 44.19], [2.77, 5.33, 43.72], [2.07, 0.17, 42.68], [4.1, 5.23, 42.19], [3.21, 3.59, 41.58], [2.88, 0.89, 40.99], [1.07, 1.75, 40.56], [3.88, 1.75, 39.43], [5.69, 0.9, 39.0], [1.81, 0.15, 38.42], [2.7, 1.79, 37.8], [4.87, 0.17, 37.32], [1.37, 1.89, 36.28], [0.59, 0.07, 35.8], [3.91, 1.87, 35.18], [2.18, 2.61, 34.59], [1.77, 0.03, 34.16], [3.18, 3.47, 33.03], [3.6, 6.05, 32.6], [1.12, 1.87, 32.01], [3.42, 0.05, 31.38], [2.76, 5.34, 30.92], [2.09, 0.16, 29.86], [4.06, 5.23, 29.36], [3.09, 3.62, 28.72], [2.88, 0.98, 28.22], [1.1, 1.73, 27.78]], "relaxed_positions_A": [[2.88, 1.78, 7.08], [7.35, 6.6, 6.96], [3.43, 4.28, 7.3], [6.27, 3.11, 7.86], [2.85, 5.77, 8.07], [4.25, 6.87, 8.33], [4.27, 1.68, 9.27], [5.61, 2.86, 9.47], [7.68, 5.41, 9.65], [4.91, 4.32, 10.23], [1.31, 2.25, 10.52], [5.61, 6.86, 10.74], [2.8, 4.03, 12.03], [4.31, 1.78, 12.24], [3.52, 6.6, 12.53], [6.33, 5.56, 13.0], [5.61, 1.16, 13.31], [1.3, 2.37, 13.55], [4.31, 3.97, 14.34], [5.61, 5.17, 14.59], [4.89, 0.78, 14.9], [4.89, 6.61, 15.36], [6.9, 4.55, 15.65], [2.8, 2.3, 15.87], [2.8, 6.31, 17.15], [4.31, 4.07, 17.37], [6.33, 2.01, 17.65], [3.52, 0.96, 18.12], [5.61, 3.45, 18.43], [6.9, 4.65, 18.68], [4.31, 6.25, 19.46], [2.8, 0.58, 19.71], [4.89, 3.06, 20.02], [2.09, 2.02, 20.48], [6.9, 6.84, 20.77], [2.8, 4.59, 20.99], [5.56, 1.77, 22.29], [4.34, 6.47, 22.38], [6.3, 4.32, 22.67], [3.5, 3.16, 23.72], [5.64, 5.8, 23.43], [4.17, 0.07, 23.78], [1.22, 1.83, 24.67], [2.62, 2.77, 25.2], [4.89, 5.43, 24.96], [2.03, 4.26, 26.04], [3.59, 1.7, 26.3], [2.88, 6.76, 26.09], [5.36, 5.43, 48.96], [4.68, 3.66, 48.47], [2.47, 5.35, 48.11], [6.35, 6.07, 47.37], [5.97, 3.49, 46.83], [4.58, -0.02, 45.77], [5.0, 2.58, 45.32], [5.32, 5.26, 44.73], [2.02, 3.45, 44.11], [4.17, 1.84, 43.64], [6.27, 3.56, 42.6], [5.49, 1.74, 42.11], [4.6, 0.1, 41.5], [7.09, 4.28, 40.91], [5.27, 5.14, 40.48], [2.47, 5.13, 39.35], [4.28, 4.28, 38.92], [6.01, 3.54, 38.34], [6.9, 5.18, 37.72], [3.46, 3.56, 37.24], [5.57, 5.28, 36.2], [4.79, 3.46, 35.72], [2.5, 5.26, 35.1], [6.38, 6.0, 34.51], [5.97, 3.42, 34.08], [4.57, -0.02, 32.95], [4.99, 2.58, 32.51], [5.31, 5.28, 31.95], [1.99, 3.48, 31.33], [4.17, 1.82, 30.82], [6.22, 3.59, 29.86], [5.52, 1.76, 29.3], [4.63, 0.13, 28.58], [6.95, 4.27, 28.1], [5.2, 5.14, 27.67], [1.16, 1.99, 48.96], [0.48, 0.22, 48.47], [3.87, 1.91, 48.11], [2.14, 2.64, 47.37], [1.76, 0.05, 46.83], [3.18, 3.42, 45.77], [3.6, 6.02, 45.32], [1.11, 1.83, 44.73], [3.42, 0.01, 44.11], [2.76, 5.28, 43.64], [2.06, 0.12, 42.6], [4.09, 5.18, 42.11], [3.2, 3.54, 41.5], [2.88, 0.84, 40.91], [1.07, 1.7, 40.48], [3.87, 1.7, 39.35], [5.68, 0.85, 38.92], [1.8, 0.1, 38.34], [2.69, 1.74, 37.72], [4.87, 0.12, 37.24], [1.36, 1.84, 36.2], [0.58, 0.02, 35.72], [3.9, 1.82, 35.1], [2.18, 2.56, 34.51], [1.77, -0.02, 34.08], [3.17, 3.41, 32.95], [3.59, 6.03, 32.51], [1.11, 1.84, 31.94], [3.4, 0.02, 31.32], [2.76, 5.28, 30.84], [2.09, 0.1, 29.79], [4.07, 5.17, 29.28], [3.11, 3.56, 28.65], [2.87, 0.95, 28.16], [1.11, 1.72, 27.71]], "largest_force_eV_per_A": 0.047}, "run_times": ["structure search with the learned potential PET-MAD and D3 (118 atoms): 224 s on 16 vCPUs (AMD EPYC).", "r²SCAN+rVV10 potentials and edges of a bulk crystal in our DFT code, 2 runs (10 to 12 atoms): 6 to 10 s each on 16 vCPUs (AMD EPYC, Intel Xeon).", "HSE06 band edges of a bulk crystal in our DFT code, 2 runs (10 to 12 atoms): 25 to 29 s each on 16 vCPUs (Intel Xeon).", "r²SCAN+rVV10 relaxation of a slab in our DFT code, 3 runs (48 to 118 atoms): 115 to 219 s each on 16 vCPUs (Intel Xeon).", "r²SCAN+rVV10 single point of a slab in our DFT code, 3 runs (48 to 118 atoms): 21 to 151 s each on 16 vCPUs (AMD EPYC)."]}